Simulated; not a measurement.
{"property": "nucleation of a metal on a surface: a small cluster, flat against heaped", "metal": "Mo", "atoms": 4, "substrate": "Cu(111)", "series": ["Mo clusters on Cu(111), by the number of atoms", "Clusters of 4 atoms on Cu(111), by the metal", "Clusters of 4 Mo atoms, by the substrate"], "slab": "The slab was cut from the bulk crystal, and its lowest 32 atoms are held. Its cell has 64 atoms.", "method": "Plane-wave PAW DFT, with a dipole correction, a 3×3 k-mesh and 0.15 eV of Gaussian smearing, from which the energies are extrapolated to none. r²SCAN+rVV10 (cutoff 450 eV) chose the structures. RPBE (420 eV) and PBEsol (420 eV) relaxed those again wherever they give a value, with no wider search. Each of these has its own lattice constant. In the DFT code each final energy had a search for lower electronic states with collinear spins, which doesn't try every magnetic order. There is no spin–orbit, zero-point or thermal term, and no vibrations were calculated. The free atom is in each method's lowest state, which needn't be the real atom's.", "search": "The learned potentials PET-MAD-S v1.6.0 and PET-OMat-S v1.0.0 (with D3) relaxed 200 random, grown and altered starts, and any that split or came within 4.3 Å of its periodic image was dropped. r²SCAN+rVV10 at 450 eV on a 2×2 k-mesh shifted off Γ began to relax 12 of their low structures, and went on with 8, of which 4 had the full settings. A potential also chose some of the relaxations' steps, but every structure here ends on DFT's own forces (at most 0.06 eV/Å, or 0.08 in the other relaxed methods).", "definitions": "A cluster is heaped if an atom sits on top of others, or stands over 1.2 Å above one and clearly further from the slab, so an upright one counts. Any other is called flat, and can be tilted, puckered or even three-dimensional. Either may be a saddle. One under which a bond of the slab has parted counts apart, as reacted. Reactions, alloying and defects weren't searched for. But for their difference, the energies are of the lower of flat and heaped, and a positive binding is a gain.", "known_errors": "This method missed our own marks against measurements. In r²SCAN+rVV10, dimers' binding on metals had a median error of 47% (0.09 eV; always guessing the measured median gives 34%), too strong in 6 of 14, with the right sign in 10 of 11 changes over 0.1 eV. Lone atoms' binding, nearly all on metals, had a median error of 26% (0.53 eV; always guessing the measured median gives 15%), too strong in 21 of 26, with the right sign in 48 of 62 changes over 0.1 eV. Whether the flat cluster of six is the lower gave the observed wetting in 50 of 59 pairs, and wrongly said 'wets' in 9 and 'does not wet' in 0, while guessing that metals alone are wetted gets 50. No nitride, silica or passivated face was among these. A search of twice the effort from another seed, on 25 random pairs of this sort, ended over 0.1 eV lower for 8 of 129 structures and as much higher for 1 (by at most 1.2 eV, or 11% of that one's binding against free atoms). It found 6 forms that the first hadn't, and missed 3. With a denser mesh (and a metal one layer thicker) or a wider sheet, the binding per atom of 12 clusters of four against free atoms moved by at most 0.09 eV (2%). Heaped less flat moved by at most 0.11 eV (10% of its mean size), but for one case whose new search missed the lowest heap, by 2.0 eV.", "energies_eV": {"heaped less flat, for the whole cluster (positive if flat is lower)": {"r²SCAN+rVV10": 1.31, "RPBE": 0.91, "PBEsol": 1.29}, "binding per atom, against lone adatoms": {"r²SCAN+rVV10": 1.42, "RPBE": 1.72, "PBEsol": 2.21}, "binding of the last atom, against a lone adatom": {"r²SCAN+rVV10": 1.87, "RPBE": 2.08, "PBEsol": 2.63}, "energy per atom over the bulk metal": {"r²SCAN+rVV10": 2.03, "RPBE": 1.89, "PBEsol": 2.05}, "binding per atom, against free atoms": {"r²SCAN+rVV10": 3.96, "RPBE": 3.76, "PBEsol": 5.07}, "binding against two clusters, of 2 and 2 atoms": {"r²SCAN+rVV10": 1.65, "RPBE": 1.53, "PBEsol": 1.94}}, "agreement_on_the_sign": {"heaped less flat, for the whole cluster (positive if flat is lower)": "all 3 methods agree", "binding per atom, against lone adatoms": "all 3 methods agree"}, "structures_in_r²SCAN+rVV10": {"surface_cell_ang": [[10.07, 0.0], [5.04, 8.72]], "flat": {"shape": "planar", "raised_atoms": 0, "distances_between_neighbours_ang": [2.31, 2.31, 2.31, 2.31, 2.73], "each_atom's_nearest_in_the_slab_ang": ["Cu 2.58, Cu 2.66, Cu 2.72", "Cu 2.57, Cu 2.67, Cu 2.72", "Cu 2.57, Cu 2.58, Cu 2.84", "Cu 2.62, Cu 2.64, Cu 2.65"], "heights_over_the_clean_slab's_highest_atom_but_H_ang": [2.17, 2.16, 2.18, 2.2], "largest_move_of_a_slab_atom_but_H_ang": 0.08, "bader_charge_e": 0.89, "atoms'_Hirshfeld_moments_muB": [-0.8, -0.8, 0.7, 0.7], "moment_of_the_cell_muB": -0.2, "work_function_eV": 3.77, "binding_within_the_cluster_lifted_off_and_frozen_eV": 7.43, "binding_of_that_frozen_cluster_to_the_slab_eV": 8.41, "distance_to_its_periodic_image_ang": 7.1, "atoms_from_its_middle_ang": ["Mo -0.68 -1.18 -0.01", "Mo 0.69 1.18 -0.02", "Mo -1.61 0.93 0.00", "Mo 1.61 -0.93 0.03"], "nearest_slab_atoms_ang": ["Cu 1.80 1.91 -2.21", "Cu -0.75 1.94 -2.20", "Cu -2.08 -0.35 -2.19", "Cu -0.78 -2.55 -2.20", "Cu 0.46 -0.29 -2.24", "Cu 3.01 -0.28 -2.12", "Cu 1.73 -2.49 -2.12", "Cu -3.25 1.85 -2.12"]}, "heaped": {"shape": "three-dimensional", "raised_atoms": 1, "distances_between_neighbours_ang": [2.09, 2.16, 2.6, 2.6, 2.86, 2.86], "each_atom's_nearest_in_the_slab_ang": ["Cu 4.05", "Cu 2.55, Cu 2.63, Cu 2.65", "Cu 2.54, Cu 2.64, Cu 2.64", "Cu 2.55, Cu 2.63, Cu 2.65"], "heights_over_the_clean_slab's_highest_atom_but_H_ang": [3.9, 2.1, 2.13, 2.1], "largest_move_of_a_slab_atom_but_H_ang": 0.14, "bader_charge_e": 0.89, "atoms'_Hirshfeld_moments_muB": [-0.6, 0.1, 0.8, 0.1], "moment_of_the_cell_muB": 0.5, "work_function_eV": 3.71, "binding_within_the_cluster_lifted_off_and_frozen_eV": 7.23, "binding_of_that_frozen_cluster_to_the_slab_eV": 7.31, "distance_to_its_periodic_image_ang": 7.2, "atoms_from_its_middle_ang": ["Mo 0.00 0.49 1.34", "Mo -1.08 -1.04 -0.46", "Mo 0.00 1.60 -0.43", "Mo 1.08 -1.05 -0.46"], "nearest_slab_atoms_ang": ["Cu 0.00 2.84 -2.65", "Cu 0.00 -1.65 -2.69", "Cu -1.30 0.60 -2.49", "Cu 1.30 0.60 -2.50", "Cu 2.56 -1.60 -2.58", "Cu -2.56 -1.60 -2.58", "Cu 1.27 -3.76 -2.48", "Cu -1.27 -3.76 -2.48"]}}, "lone_adatom": {"binding_against_the_free_atom_eV": {"r²SCAN+rVV10": 2.54, "RPBE": 2.03, "PBEsol": 2.87}, "in_r²SCAN+rVV10": {"each_atom's_nearest_in_the_slab_ang": ["Cu 2.58, Cu 2.58, Cu 2.61"], "heights_over_the_clean_slab's_highest_atom_but_H_ang": [2.09], "largest_move_of_a_slab_atom_but_H_ang": 0.06, "bader_charge_e": 0.4, "atoms'_Hirshfeld_moments_muB": [4.3], "moment_of_the_cell_muB": 5.0, "work_function_eV": 4.07}}, "free_atom's_unpaired_electrons": {"r²SCAN+rVV10": 6.0, "RPBE": 6.0, "PBEsol": 6.0}, "bulk_metal_cohesive_energy_eV": {"r²SCAN+rVV10": 5.99, "RPBE": 5.65, "PBEsol": 7.12}, "clean_slab_in_r²SCAN+rVV10": {"work_function_eV": 4.93}, "other_runs": "Those of the lone adatom, the clean slab and the other references are in this pair's record of two atoms, and each smaller cluster's in its own.", "run_times": ["search for a cluster's structures on the learned potential PET-MAD-S v1.6.0 (68 atoms): 396 s on 8 vCPUs (AMD EPYC).", "search for a cluster's structures on the learned potential PET-OMat-S v1.0.0 (68 atoms): 279 s on 8 vCPUs (AMD EPYC).", "r²SCAN+rVV10 points of a first look at a cluster (first steps chosen on PET-MAD-S v1.6.0, corrected to them), in the DFT code, 6 runs (68 atoms): 219 to 680 s each on 8 vCPUs (AMD EPYC).", "r²SCAN+rVV10 points of a first look at a cluster (first steps chosen on PET-OMat-S v1.0.0, corrected to them), in the DFT code, 6 runs (68 atoms): 189 to 385 s each on 8 vCPUs (AMD EPYC).", "r²SCAN+rVV10 points that relax a cluster (first steps chosen on PET-OMat-S v1.0.0, corrected to them), in the DFT code, 2 runs (68 atoms): 384 to 2,351 s each on 8 vCPUs (AMD EPYC).", "r²SCAN+rVV10 points that relax a cluster (first steps chosen on PET-MAD-S v1.6.0, corrected to them), in the DFT code, 4 runs (68 atoms): 133 to 762 s each on 8 vCPUs (AMD EPYC).", "r²SCAN+rVV10 points that relax a cluster, with the search for lower states (first steps chosen on PET-OMat-S v1.0.0, corrected to them), in the DFT code, 2 runs (68 atoms): 1,471 to 1,686 s each on 16 vCPUs (AMD EPYC).", "r²SCAN+rVV10 points that relax a cluster, with the search for lower states (first steps chosen on PET-MAD-S v1.6.0, corrected to them), in the DFT code, 2 runs (68 atoms): 1,484 to 1,582 s each on 16 vCPUs (AMD EPYC).", "RPBE points that relax a cluster, with the search for lower states (first steps chosen on PET-OMat-S v1.0.0, corrected to them), in the DFT code (68 atoms): 560 s on 16 vCPUs (AMD EPYC).", "PBEsol points that relax a cluster, with the search for lower states (first steps chosen on PET-OMat-S v1.0.0, corrected to them), in the DFT code (68 atoms): 414 s on 16 vCPUs (AMD EPYC).", "r²SCAN+rVV10 single points of a cluster lifted off its slab, with the search for lower states, in the DFT code, 2 runs (4 atoms): 186 to 238 s each on 8 vCPUs (AMD EPYC).", "RPBE points that relax a cluster, with the search for lower states (first steps chosen on PET-MAD-S v1.6.0, corrected to them), in the DFT code (68 atoms): 950 s on 16 vCPUs (AMD EPYC).", "PBEsol points that relax a cluster, with the search for lower states (first steps chosen on PET-MAD-S v1.6.0, corrected to them), in the DFT code (68 atoms): 470 s on 16 vCPUs (AMD EPYC)."]}